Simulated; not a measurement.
{"title": "Ordered monolayers of R–PO(OH)₂ (R = ethyl) on bare monoclinic HfO₂(-111)", "method": "Plane-wave PAW DFT in VASP 6.6.1, at 0 K with no vibrations. rev-vdW-DF2 relaxed the structures, and r²SCAN+rVV10, optB88-vdW and BEEF-vdW are single points on those. The three vdW-DFs use VASP's recommended PAW datasets at 500 eV, and r²SCAN+rVV10 harder ones at 600 eV. The single points have real-space projectors, a dipole correction and on a metal a finer mesh of k-points than the relaxations. Smearing is Gaussian, of 0.15 eV on a metal and otherwise 0.03, and energies are extrapolated to none. At each density, rigid molecules with extended chains were packed from random starts, the learned potential PET-MAD-S with D3 relaxed and varied the best of those, and DFT relaxed the lowest few. The free molecule is the lowest of up to four conformers, with its chain extended. A second search on the potential began from the lowest arrangements of the heads and their protons that it had found with ethyl tails.", "known_errors": "This kind of calculation missed our marks against measured monolayers, each of which was compared at its measured density, or else at the one with the lowest energy per molecule. For 33 layers the change of work function was off by 0.5 to 0.6 eV (69 to 87%, by the functional), mostly too negative, which is about as poor as guessing one value. Only 8 of those were measured from a clean face, and there rev-vdW-DF2 was off by 0.4 eV (56%). The tilts of 22 were off by 23° (109%), mostly too large. The thicknesses of 13 were off by 18%, and the densities of 18 by 19%, both mostly too small. The energies are unchecked. A second, harder search of 55 random layers found a packing over 0.1 eV lower for 3 of them, by up to 0.3 eV (16%). It moved their changes of work function, which depend strongly on the packing, by about 0.14 eV (12%) on average, and by up to 1.6 eV. Finer k-points moved 16 layers' energies by at most 0.02 eV (0.3% on average). The layer is a perfect crystal with at most three molecules in its cell, on a flat face. So small a cell can space the heads unevenly, which overstates a layer's crowding. A real layer has disordered chains, domains and pinholes, and may rebuild the face, as thiolates do on Cu, Ag and Au by binding adatoms. The search started from the stated form of the head, with acidic protons free to move, so another form may be lower. No barrier to forming the layer, or to its falling apart, was calculated. The energies leave out the entropy that a gas loses on binding, and any solvent, so they don't by themselves say which density forms. ", "face": {"name": "bare monoclinic HfO₂(-111)", "made": "The slab was cut from the bulk crystal, with 3 trilayers, of which the lowest is held. Its back is bare and relaxed. It keeps the lattice constants of r²SCAN+rVV10, and was relaxed again in each layer's own cell."}, "molecule": {"formula": "C₂H₇O₃P", "smiles": "OP(=O)(O)CC", "R": "ethyl"}, "equation": "R–PO(OH)₂ → RPO₃H* + H*", "notation": "* marks what is on the face, and a negative energy is downhill from the clean face and the gas. The H* is on one of the face's anions. A tilt is from the face's normal, and the thickness runs from the clean face's highest atom to each molecule's highest, both other than H, and is averaged over the cell's molecules. The change of work function is that of the vacuum level over the face, against that under the slab. It leaves out band bending.", "layers": [{"molecules_per_nm²": 4.58, "area_per_molecule_Å²": 21.8, "molecules_in_the_cell": 2, "k_points": "3×3", "energy_of_the_equation_per_molecule_eV": {"rev-vdW-DF2": -2.88, "r²SCAN+rVV10": -3.17, "optB88-vdW": -3.07, "BEEF-vdW": -2.24}, "energy_per_area_in_rev-vdW-DF2_eV_per_nm²": -13.2, "change_of_work_function_eV": {"rev-vdW-DF2": -1.36, "r²SCAN+rVV10": -1.3, "optB88-vdW": -1.35, "BEEF-vdW": -1.24}, "thickness_Å": 4.8, "each_molecule's_bonds_to_the_face_Å": ["O–Hf 2.19", "O–Hf 2.14, O–Hf 2.14"], "packings_relaxed_with_the_potential": 479, "DFT's_other_packings_above_it_eV_per_molecule": [0.02, 0.09], "doubts": ["Some of these results are doubtful; see the notes after them."], "notes_on_the_results": {"doubts": ["A proton has passed between the cell's heads, which hold 0 and 2 acidic H, so the equation gives only their average form."]}}, {"molecules_per_nm²": 2.29, "area_per_molecule_Å²": 43.7, "molecules_in_the_cell": 1, "k_points": "3×3", "energy_of_the_equation_per_molecule_eV": {"rev-vdW-DF2": -3.75, "r²SCAN+rVV10": -4.19, "optB88-vdW": -3.9, "BEEF-vdW": -3.1}, "energy_per_area_in_rev-vdW-DF2_eV_per_nm²": -8.6, "change_of_work_function_eV": {"rev-vdW-DF2": -1.42, "r²SCAN+rVV10": -1.37, "optB88-vdW": -1.41, "BEEF-vdW": -1.29}, "thickness_Å": 3.8, "each_molecule's_bonds_to_the_face_Å": ["O–Hf 2.12, O–Hf 2.15, O–Hf 2.22"], "packings_relaxed_with_the_potential": 199, "DFT's_other_packings_above_it_eV_per_molecule": [0.01, 0.19], "notes_on_the_results": {"doubts": ["Protons moved as it relaxed. In each cell the molecules have given 2 to the face, where by the equation they give 1. The values are of the relaxed structure."]}}], "between_the_densities": {"molecules_per_nm²_with_the_lowest_energy_per_molecule": {"rev-vdW-DF2": 2.29, "r²SCAN+rVV10": 2.29, "optB88-vdW": 2.29, "BEEF-vdW": 2.29}, "one_density_is_within_0.05_eV_of_the_lowest_in_every_method": true, "energy_of_each_added_molecule_eV": {"from 2.29 to 4.58 per nm²": {"rev-vdW-DF2": -2.0, "r²SCAN+rVV10": -2.1, "optB88-vdW": -2.2, "BEEF-vdW": -1.4}}, "note": "An added molecule's energy is a small difference between two layers, which magnifies their errors several times."}, "structure_of_one_layer": {"molecules_per_nm²": 4.58, "cell_Å": [[6.265, 3.678, 0.0], [-5.605, 3.678, 0.0], [0.0, 0.0, 36.0]], "atoms_Å": ["O -3.95 3.17 1.00 held", "O 4.99 4.09 1.45 held", "O -1.22 4.18 1.55 held", "Hf -2.43 2.31 1.90 held", "O 2.56 4.31 1.95 held", "Hf 3.79 2.56 2.16 held", "Hf 0.65 3.77 2.45 held", "O 1.77 1.99 2.14 held", "Hf -5.03 3.99 2.42 held", "O 0.22 5.78 2.94 held", "O -0.57 2.21 3.15 held", "O -3.36 3.06 3.49 held", "O 3.73 2.89 4.13", "O 1.03 3.85 4.51", "O 0.23 0.26 4.74", "Hf -0.12 5.71 5.06", "O -1.39 4.10 5.23", "Hf -0.28 2.25 5.27", "Hf -3.33 3.49 5.49", "O -2.22 1.67 5.54", "Hf 2.79 3.77 5.76", "O 1.78 1.82 6.01", "O 1.64 5.60 6.29", "O 4.48 2.89 6.63", "O -0.28 2.61 7.32", "O -3.01 3.61 7.67", "O 2.41 3.63 7.87", "Hf 1.42 1.70 8.11", "O -5.40 3.78 8.45", "Hf 1.96 5.63 8.46", "Hf 4.49 3.27 8.68", "O -0.02 5.04 8.62", "Hf -1.25 3.44 8.96", "O -2.29 1.56 9.08", "O -2.48 5.34 9.44", "O 0.48 2.54 9.78", "O -1.64 3.62 11.11", "P -1.73 2.92 12.46", "O -0.37 2.49 13.08", "O -2.59 1.60 12.32", "C -2.48 3.98 13.70", "C -2.50 3.35 15.10", "H -3.26 1.67 11.55", "H -3.49 4.20 13.33", "H -1.93 4.93 13.69", "H -3.01 2.38 15.10", "H -3.02 4.02 15.80", "H -1.47 3.19 15.47", "O 1.12 -1.50 10.58", "P 0.09 -0.66 11.43", "O -1.28 -0.60 10.75", "O 0.70 0.73 11.68", "C -0.06 -1.50 13.02", "C -0.81 -0.70 14.09", "H 0.11 1.70 12.54", "H 0.96 -1.73 13.36", "H -0.53 -2.48 12.82", "H -0.26 0.20 14.38", "H -0.95 -1.32 15.00", "H -1.80 -0.37 13.74", "H -2.51 5.36 10.42", "H 0.50 1.90 10.55"]}, "run_times": ["rev-vdW-DF2 relaxation of a molecule in VASP, with the learned potential PET-MAD-S choosing the steps, 4 runs (13 atoms): 267 to 463 s each on 32 vCPUs (AMD EPYC, Intel Xeon).", "single points of a molecule in VASP, in rev-vdW-DF2, optB88-vdW, BEEF-vdW (13 atoms): 203 s on 32 vCPUs (Intel Xeon).", "single points of a molecule in VASP, in r²SCAN+rVV10 (13 atoms): 279 s on 32 vCPUs (AMD EPYC).", "search over packings with the learned potential PET-MAD-S and D3, 9 runs (62 atoms): 493 to 1,106 s each on 32 vCPUs (AMD EPYC, Intel Xeon).", "rev-vdW-DF2 relaxation in VASP, with the learned potential PET-MAD-S choosing the steps, 3 runs (62 atoms): 611 to 771 s each on 32 vCPUs (AMD EPYC).", "rev-vdW-DF2 relaxation in VASP, with the learned potential PET-MAD-S choosing the steps, 6 runs (36 to 49 atoms): 748 to 2,329 s each on 16 vCPUs (AMD EPYC, Intel Xeon).", "single points in VASP, in rev-vdW-DF2, optB88-vdW, BEEF-vdW (62 atoms): 541 s on 32 vCPUs (AMD EPYC).", "single points in VASP, in r²SCAN+rVV10, 3 runs (36 to 62 atoms): 658 to 1,269 s each on 32 vCPUs (AMD EPYC, Intel Xeon).", "single points in VASP, in rev-vdW-DF2, with spin (62 atoms): 419 s on 32 vCPUs (AMD EPYC).", "single points in VASP, in rev-vdW-DF2, optB88-vdW, BEEF-vdW, 2 runs (36 to 49 atoms): 559 to 701 s each on 16 vCPUs (AMD EPYC, Intel Xeon).", "search over packings with the learned potential PET-MAD-S and D3, 9 runs (49 atoms): 273 to 405 s each on 16 vCPUs (AMD EPYC).", "single points in VASP, in rev-vdW-DF2, with spin (49 atoms): 744 s on 16 vCPUs (AMD EPYC)."]}